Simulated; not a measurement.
{"material": "amorphous Si₉₁Ti₉ oxide", "family": "silicate, aluminate and oxynitride glasses", "design": {"Al": 0, "Mg": 0, "Sr": 0, "La": 0, "Y": 0, "Sc": 0, "Ta": 0, "Ti": 9, "nitrogen": 0}, "nominal_atomic_percent": {"Si": 30.33, "Ti": 3.0, "O": 66.67}, "method": "One small cell of this glass, which a learned potential quenched from the melt. r²SCAN in the DFT code relaxed the atoms without spin, in a cell whose volume the potential had set, and HSE06 was run on the result. A gap lies between a cell's highest filled and lowest empty levels at Γ, so tail and defect states count. The formation energy is from the elements' crystals and O₂ and N₂ molecules, with no correction. The quench is many orders of magnitude faster than any real melt's, and the glass has no hydrogen or pores, so a deposited film may be denser or lighter. This composition may crystallise or unmix when it is really melted.", "check_against_measurements": "None of these values has been checked against measurements.", "atoms_in_the_cell": {"O": 54, "Si": 24, "Ti": 3}, "shows_crystalline_order": false, "formation_energy_ev_per_atom": -2.9, "r2scan_gap_ev": 4.396, "hse06_gap_ev": 5.714, "relaxation": {"converged": true, "steps": 5, "energy_change_ev": -0.099, "largest_force_left_ev_per_angstrom": 0.047}, "structure_from_the_learned_potential": {"cubic_cell_side_angstrom": 10.748, "positions_angstrom": {"O": [[7.623, 4.882, 8.404], [9.453, 9.504, 1.228], [3.691, 9.069, 6.117], [10.282, 8.886, 7.667], [2.458, 0.906, 0.019], [6.838, 2.197, 2.476], [8.755, 1.205, 0.501], [5.269, 0.282, 3.154], [8.917, 10.164, 9.366], [5.912, 10.311, 8.508], [1.163, 2.936, 1.221], [2.931, 10.112, 2.071], [3.401, 1.941, 2.233], [3.871, 6.437, 6.841], [9.195, 4.588, 1.241], [3.381, 3.573, 0.104], [1.637, 10.655, 6.525], [5.709, 1.396, 9.961], [2.106, 8.857, 10.524], [3.797, 8.245, 8.662], [5.244, 5.023, 9.66], [0.317, 4.575, 3.784], [6.022, 2.167, 4.954], [0.024, 7.829, 2.997], [1.646, 9.04, 4.493], [8.38, 7.117, 2.171], [0.234, 7.293, 5.772], [4.722, 1.857, 7.324], [3.015, 4.389, 8.407], [5.792, 4.27, 6.533], [7.007, 9.985, 0.299], [2.958, 6.243, 10.23], [1.389, 7.295, 8.367], [10.05, 6.996, 0.49], [7.435, 6.098, 10.657], [4.458, 9.876, 0.046], [9.809, 6.233, 7.874], [7.193, 3.522, 10.665], [7.216, 8.554, 4.83], [3.424, 4.196, 5.776], [7.051, 2.041, 7.523], [5.543, 6.281, 4.97], [8.296, 10.229, 6.699], [9.729, 9.421, 4.69], [9.035, 4.205, 6.26], [0.212, 2.05, 5.488], [5.891, 7.988, 6.989], [1.953, 2.319, 7.368], [7.692, 0.287, 4.209], [3.106, 0.43, 4.477], [10.377, 0.826, 7.759], [7.852, 6.458, 6.224], [1.02, 4.573, 6.585], [9.479, 2.555, 2.671]], "Si": [[3.678, 0.509, 2.971], [0.198, 8.365, 4.527], [4.288, 7.988, 7.163], [8.697, 6.116, 0.891], [9.736, 8.011, 1.78], [0.079, 7.404, 7.421], [5.866, 1.206, 8.326], [2.559, 9.978, 5.412], [2.914, 10.119, 0.438], [2.521, 7.64, 9.478], [8.558, 5.428, 7.225], [6.625, 7.324, 5.695], [2.626, 2.334, 0.841], [5.914, 2.658, 6.469], [5.774, 10.485, 10.16], [9.449, 10.236, 7.86], [8.584, 10.393, 0.166], [6.838, 4.833, 9.803], [6.473, 1.218, 3.71], [8.219, 9.813, 5.121], [4.643, 5.295, 5.971], [2.395, 3.848, 7.041], [3.644, 4.803, 9.815], [0.851, 1.285, 6.785]], "Ti": [[10.636, 3.757, 2.226], [8.098, 2.685, 1.297], [10.605, 3.845, 5.419]]}}, "structure_relaxed_by_dft": {"cubic_cell_side_angstrom": 10.748, "positions_angstrom": {"O": [[7.612, 4.892, 8.406], [9.417, 9.503, 1.252], [3.67, 9.058, 6.105], [10.29, 8.883, 7.657], [2.466, 0.899, 0.027], [6.906, 2.211, 2.489], [8.753, 1.218, 0.456], [5.3, 0.317, 3.144], [8.914, 10.13, 9.38], [5.966, 10.352, 8.496], [1.202, 2.986, 1.223], [2.995, 10.098, 2.053], [3.413, 1.934, 2.227], [3.824, 6.427, 6.798], [9.17, 4.591, 1.275], [3.409, 3.546, 0.075], [1.631, 10.651, 6.513], [5.625, 1.418, 9.941], [2.115, 8.842, 10.529], [3.781, 8.227, 8.646], [5.251, 5.024, 9.644], [0.26, 4.547, 3.807], [6.043, 2.199, 4.942], [10.731, 7.821, 3.015], [1.628, 9.055, 4.466], [8.342, 7.115, 2.177], [0.249, 7.294, 5.776], [4.71, 1.844, 7.276], [3.049, 4.382, 8.382], [5.779, 4.285, 6.553], [6.99, 10.025, 0.316], [2.958, 6.227, 10.224], [1.389, 7.282, 8.368], [10.037, 6.994, 0.525], [7.447, 6.106, 10.657], [4.457, 9.864, 10.724], [9.808, 6.234, 7.893], [7.196, 3.524, 10.677], [7.192, 8.57, 4.847], [3.436, 4.16, 5.76], [7.03, 2.071, 7.535], [5.541, 6.268, 4.968], [8.293, 10.241, 6.725], [9.719, 9.416, 4.733], [9.027, 4.221, 6.269], [0.207, 2.058, 5.527], [5.863, 7.952, 6.983], [1.966, 2.301, 7.39], [7.706, 0.297, 4.241], [3.13, 0.417, 4.465], [10.391, 0.813, 7.784], [7.868, 6.495, 6.228], [1.028, 4.549, 6.586], [9.554, 2.515, 2.622]], "Si": [[3.703, 0.509, 2.959], [0.186, 8.365, 4.535], [4.262, 7.966, 7.14], [8.686, 6.113, 0.914], [9.693, 8.006, 1.8], [0.081, 7.396, 7.419], [5.837, 1.237, 8.315], [2.554, 9.978, 5.394], [2.933, 10.113, 0.425], [2.52, 7.624, 9.48], [8.555, 5.44, 7.23], [6.612, 7.317, 5.69], [2.632, 2.339, 0.844], [5.91, 2.677, 6.464], [5.771, 10.516, 10.139], [9.457, 10.231, 7.873], [8.569, 10.393, 0.175], [6.845, 4.84, 9.822], [6.503, 1.236, 3.716], [8.209, 9.812, 5.157], [4.628, 5.289, 5.959], [2.412, 3.823, 7.031], [3.655, 4.793, 9.81], [0.854, 1.278, 6.809]], "Ti": [[10.65, 3.775, 2.227], [8.135, 2.691, 1.284], [10.591, 3.839, 5.442]]}}, "run_times": ["a learned potential's quench at 7 K/ps in LAMMPS, 4 melts to a run, 4 runs (399 atoms): 3,590 to 3,691 s each on 4 vCPUs (AMD EPYC).", "a learned potential's quench of 6 small cells in LAMMPS (81 atoms): 178 s on 4 vCPUs (AMD EPYC).", "r²SCAN relaxation, 6 runs (81 atoms): 25 to 143 s each on 16 vCPUs (AMD EPYC, Intel Xeon).", "r²SCAN single point, 6 runs (81 atoms): 7 to 16 s each on 16 vCPUs (AMD EPYC, Intel Xeon).", "HSE06 single point, 6 runs (81 atoms): 17 to 25 s each on 16 vCPUs (AMD EPYC, Intel Xeon)."]}